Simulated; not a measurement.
{"property": "wetting of a surface by a metal: the energies of its first pseudomorphic layers", "metal": "Ir", "substrate": "Mg(0001)", "series": ["Whole layers on Mg(0001), by the metal", "Whole layers of Ir, by the substrate"], "slab": "The slab was cut from the bulk crystal, and its lowest 2 atoms are held. Its cell has 8 atoms.", "method": "Plane-wave PAW DFT, with a dipole correction, a 15×15 k-mesh and 0.15 eV of Gaussian smearing, from which the energies are extrapolated to none. r²SCAN+rVV10 (cutoff 570 eV) chose the structures. PBEsol (420 eV), rev-vdW-DF2 (420 eV) and RPBE (420 eV) relaxed those again wherever they give a value, with no wider search. Each of these has its own lattice constant, with r²SCAN+rVV10's c/a. In the DFT code each final energy had a search for lower electronic states with collinear spins, which doesn't try every magnetic order. There is no spin–orbit, zero-point or thermal term, and no vibrations were calculated. The free atom is in each method's lowest state, which needn't be the real atom's.", "search": "Each layer has one atom in the face's smallest cell. It was relaxed from each deep hollow of the best stack so far. Each method then relaxed the best again from a shifted start with no symmetry, while the other places may be saddles. The buried layer began as the first, with its atom and the substrate's top one swapped. The face's smallest cell allows nothing with a longer period, such as a slightly denser or looser layer, a dislocation, a ripple, or an alloy or antiferromagnetic order within a layer, any of which could lie lower. The clean face is unreconstructed too, which favours wetting where the real one reconstructs.", "definitions": "A layer's energy is the best stack's with it less the best without it, for each atom, over the unstrained bulk metal. If the first is negative, a whole layer is lower than large islands on this bare surface, so the metal wets it in equilibrium. If it's positive, this pseudomorphic layer alone doesn't wet.", "known_errors": "This method missed our own mark against measurements. In r²SCAN+rVV10 the first layer's sign gave the observed growth in 29 of 35 pairs, and wrongly said 'wets' in 1 and 'does not wet' in 5, while guessing that metals alone are wetted gets 29. Most of the latter misses are cobalt's. Real growth needn't be in equilibrium, and no nitride or carbide was among those pairs. On twelve of their own faces, metals' layers, which should be zero, were within 0.04 eV of it (about 1% of their cohesive energies). The smallest cell can hold a layer that isn't stable. Growing a stack layer by layer can miss a lower one. ", "layers'_energies_over_the_bulk_metal_eV": {"layer 1": {"r²SCAN+rVV10": 1.56, "PBEsol": 1.62, "rev-vdW-DF2": 1.42, "RPBE": 1.24}, "layer 2": {"r²SCAN+rVV10": 1.17, "PBEsol": 1.17, "rev-vdW-DF2": 1.12, "RPBE": 1.06}, "layer 3": {"r²SCAN+rVV10": 0.61, "PBEsol": 0.67, "rev-vdW-DF2": 0.6, "RPBE": 0.56}}, "agreement_on_the_sign": {"layer 1": "all 4 methods agree", "layer 2": "all 4 methods agree", "layer 3": "all 4 methods agree"}, "first_layer's_change_of_the_surface_energy_J_per_m2": {"r²SCAN+rVV10": 2.86, "PBEsol": 2.97, "rev-vdW-DF2": 2.58, "RPBE": 2.2}, "first_layer's_binding_against_free_atoms_eV": {"r²SCAN+rVV10": 6.02, "PBEsol": 6.76, "rev-vdW-DF2": 6.29, "RPBE": 5.29}, "first_layer_buried_under_the_substrate's_top_layer_over_lying_on_it_eV": {"r²SCAN+rVV10": -1.49, "PBEsol": -1.48, "rev-vdW-DF2": -1.44, "RPBE": -1.25}, "free_atom's_unpaired_electrons": {"r²SCAN+rVV10": 3.0, "PBEsol": 3.0, "rev-vdW-DF2": 3.0, "RPBE": 3.0}, "bulk_metal_cohesive_energy_eV": {"r²SCAN+rVV10": 7.58, "PBEsol": 8.38, "rev-vdW-DF2": 7.71, "RPBE": 6.53}, "in_r²SCAN+rVV10": {"surface_cell_ang": [[3.177, 0.0], [1.588, 2.751]], "bulk_metal": "fcc, with a = 3.834 Å", "principal_strains_of_the_layers_percent": {"against its own fcc (111)": [17.2, 17.2]}, "clean_slab": {"work_function_eV": 3.81}, "with 1 layer": {"neighbours_beneath_from_the_first_layer_up": ["3 Mg at 2.57 Å, and straight above Mg at a depth of 4.49 Å"], "top_layer's_other_places_over_this_one_eV": {"3 Mg at 2.58 Å": 0.03}, "Hirshfeld_moments_from_the_first_layer_up_muB": [0.0], "top_layer's_d_band_centre_within_-10_to_8_eV_of_the_Fermi_level_eV": -1.1, "work_function_eV": 5.28, "atoms_ang": ["Mg 0.000 0.000 2.000", "Mg 3.177 1.834 4.570", "Mg 0.000 0.000 7.130", "Mg 3.177 1.834 9.687", "Mg 0.000 0.000 12.243", "Mg 3.177 1.834 14.795", "Mg 0.000 0.000 17.365", "Mg 3.177 1.834 20.055", "Ir 4.765 2.751 21.860"]}, "with 2 layers": {"neighbours_beneath_from_the_first_layer_up": ["3 Mg at 2.70 Å, and straight above Mg at a depth of 4.62 Å", "3 Ir at 2.58 Å, and straight above Mg at a depth of 3.80 Å"], "top_layer's_other_places_over_this_one_eV": {"3 Ir at 2.58 Å": 0.12}, "Hirshfeld_moments_from_the_first_layer_up_muB": [0.35, 0.95], "top_layer's_d_band_centre_within_-10_to_8_eV_of_the_Fermi_level_eV": -1.79, "work_function_eV": 5.1, "atoms_ang": ["Mg 0.000 0.000 2.000", "Mg 3.177 1.834 4.570", "Mg 0.000 0.000 7.131", "Mg 3.177 1.834 9.686", "Mg 0.000 0.000 12.244", "Mg 3.177 1.834 14.796", "Mg 0.000 0.000 17.364", "Mg 3.177 1.834 19.997", "Ir 4.765 2.751 21.982", "Ir 7.942 4.585 23.800"]}, "with 3 layers": {"neighbours_beneath_from_the_first_layer_up": ["3 Mg at 2.70 Å, and straight above Mg at a depth of 4.63 Å", "3 Ir at 2.62 Å, and straight above Mg at a depth of 3.85 Å", "3 Ir at 2.58 Å, and straight above Ir at a depth of 3.69 Å"], "top_layer's_other_places_over_this_one_eV": {"3 Ir at 2.56 Å": 0.22}, "Hirshfeld_moments_from_the_first_layer_up_muB": [0.29, 0.95, 1.16], "top_layer's_d_band_centre_within_-10_to_8_eV_of_the_Fermi_level_eV": -1.77, "work_function_eV": 5.05, "atoms_ang": ["Mg 0.000 0.000 2.000", "Mg 3.177 1.834 4.570", "Mg 0.000 -0.002 7.130", "Mg 3.177 1.829 9.686", "Mg 0.000 -0.007 12.242", "Mg 3.177 1.824 14.796", "Mg 0.000 -0.012 17.366", "Mg 3.177 1.819 20.021", "Ir 4.765 2.736 21.998", "Ir 7.942 4.570 23.874", "Ir 9.530 5.487 25.692"]}, "with the buried layer": {"top_atoms_ang": ["Mg 3.177 1.834 14.805", "Mg 0.000 0.000 17.393", "Ir 3.177 1.834 19.314", "Mg 4.765 2.751 21.215"]}}, "run_times": ["r²SCAN+rVV10 relaxation of a bulk metal in the DFT code, 2 runs (1 to 2 atoms): 12 to 15 s each on 8 vCPUs (AMD EPYC).", "r²SCAN+rVV10 relaxation of a clean slab (8 atoms): 35 s on 16 vCPUs (AMD EPYC).", "r²SCAN+rVV10 relaxation of whole layers, with the search for lower states, in the DFT code, 8 runs (9 to 11 atoms): 69 to 276 s each on 8 vCPUs (AMD EPYC).", "r²SCAN+rVV10 relaxation of whole layers from a shifted start, with no symmetry, in the DFT code, 4 runs (9 to 11 atoms): 46 to 182 s each on 8 vCPUs (AMD EPYC).", "PBEsol relaxation of a bulk metal in the DFT code, 2 runs (1 to 2 atoms): 7 to 8 s each on 8 vCPUs (AMD EPYC).", "PBEsol relaxation of a clean slab (8 atoms): 5 s on 16 vCPUs (AMD EPYC).", "PBEsol relaxation of whole layers, with the search for lower states, in the DFT code, 4 runs (9 to 11 atoms): 21 to 93 s each on 8 vCPUs (AMD EPYC).", "PBEsol relaxation of whole layers from a shifted start, with no symmetry, in the DFT code, 4 runs (9 to 11 atoms): 21 to 75 s each on 8 vCPUs (AMD EPYC).", "rev-vdW-DF2 relaxation of a bulk metal in the DFT code, 2 runs (1 to 2 atoms): 7 to 13 s each on 8 vCPUs (AMD EPYC).", "rev-vdW-DF2 relaxation of a clean slab (8 atoms): 8 s on 16 vCPUs (AMD EPYC).", "rev-vdW-DF2 relaxation of whole layers, with the search for lower states, in the DFT code, 4 runs (9 to 11 atoms): 42 to 105 s each on 8 vCPUs (AMD EPYC).", "rev-vdW-DF2 relaxation of whole layers from a shifted start, with no symmetry, in the DFT code, 4 runs (9 to 11 atoms): 23 to 138 s each on 8 vCPUs (AMD EPYC).", "RPBE relaxation of a bulk metal in the DFT code, 2 runs (1 to 2 atoms): 7 to 9 s each on 8 vCPUs (AMD EPYC).", "RPBE relaxation of a clean slab (8 atoms): 5 s on 16 vCPUs (AMD EPYC).", "RPBE relaxation of whole layers, with the search for lower states, in the DFT code, 4 runs (9 to 11 atoms): 55 to 119 s each on 8 vCPUs (AMD EPYC).", "RPBE relaxation of whole layers from a shifted start, with no symmetry, in the DFT code, 4 runs (9 to 11 atoms): 22 to 159 s each on 8 vCPUs (AMD EPYC).", "r²SCAN+rVV10 single point of a clean slab, with the search for lower states, in the DFT code (8 atoms): 47 s on 16 vCPUs (AMD EPYC).", "r²SCAN+rVV10 states of a free atom in the DFT code (1 atoms): 242 s on 8 vCPUs (AMD EPYC).", "PBEsol single point of a clean slab, with the search for lower states, in the DFT code (8 atoms): 26 s on 16 vCPUs (AMD EPYC).", "PBEsol states of a free atom in the DFT code (1 atoms): 30 s on 8 vCPUs (AMD EPYC).", "rev-vdW-DF2 single point of a clean slab, with the search for lower states, in the DFT code (8 atoms): 26 s on 16 vCPUs (AMD EPYC).", "rev-vdW-DF2 states of a free atom in the DFT code (1 atoms): 164 s on 8 vCPUs (AMD EPYC).", "RPBE single point of a clean slab, with the search for lower states, in the DFT code (8 atoms): 23 s on 16 vCPUs (AMD EPYC).", "RPBE states of a free atom in the DFT code (1 atoms): 49 s on 8 vCPUs (AMD EPYC)."]}